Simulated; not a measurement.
{"capacitor": "A film of tetragonal (P4₂/nmc) HfO₂ (100), 8 cation planes thick, at the polar bulk's lattice, between Ti-ended TiN(111) electrodes", "model": "It's a periodic stack at 0 K, which starts as one domain with abrupt, coherent interfaces, though the search may move their outermost anions. One slab of the electrode joins the film's top to the next image's bottom, which shorts the capacitor. The cell's area is 78.5 Å², each plane has 6 of the film's cations, and the electrodes are strained onto it. Below, the bulk is a crystal that is held at the film's lattice in the plane, and relaxed across it. Unless a change is named, the film starts stoichiometric, with each face ending in half of a plane of O, one for each outermost cation. The face's indices are those of the fluorite's cube, and the fourfold axis lies in the plane, along the polar bulk's long axis. Polarisation is counted from the cubic fluorite's, with every O kept between its two planes of cations.", "method": "Plane-wave PAW DFT in VASP 6.6.1 at 520 eV, with 2 irreducible k-points, Gaussian smearing of 0.15 eV and no spin. For each face the learned potential PET-MAD proposed structures, from a basin-hopping search of the registry and the outermost atoms' places, at one orientation of the electrode. Where it found several low ones, they were ranked by three DFT steps each, in a film of 6 cation planes whose middle was held as in the bulk. The whole stack's atoms and its third cell vector were then relaxed in r²SCAN+rVV10, with PET-MAD proposing the steps. Every other method is a single point on that structure. A barrier is the distance from the Fermi level to the film's band edge, extrapolated to its outermost cations along the straight line of the electrostatic potential at its middle's atoms, whose slope is the field. In a polar (001) fluorite that line is fitted with a tail from each face, which falls to 31% a plane, so its field is the one that the middle would have without the faces' distortions. r²SCAN+rVV10's edges are those of a crystal that repeats the film's middle, on a Γ-centred mesh and without spin–orbit coupling. Each other method's edges are those, moved by its difference from r²SCAN+rVV10 in the bulk. r²SCAN+rVV10, PBEsol, LDA and RPBE, whose gaps are too small, are each self-consistent in the whole stack, as is TASK, whose gap is wider. The values with HSE06's edges keep r²SCAN+rVV10's potential and Fermi level in the stack. The polarisation is the Berry phase of the crystal that repeats the middle, and the displacement field adds the electrons' response to the film's field, by PBEsol's optical permittivity. A layer's offset is null where it lacks a fifth or more of the bulk's anions. A contact is a pair within 1.2 times the sum of its covalent radii, and isn't a bond where anions lie between two metals.", "known_errors": "These ideal interfaces miss our marks against measured ones, which are rough, oxidised and full of defects. Our 52 barriers with HSE06's edges are a mean of 0.6 eV (28%) off, counting three that we couldn't calculate as wholly wrong, and their changes between electrodes 0.47 eV (94%), with 71% of signs right. In GaN the Fermi level always came out too near the valence band, by up to 1.2 eV. In our own tests, HSE06 in the whole stack differed from its edges alone by a mean of 0.15 eV, and by up to 0.7 (25%). An electrode twice as thick moved two stacks' barriers by up to 0.07 eV (3%), and Quantum ESPRESSO matched VASP's PBEsol barriers to a mean of 0.01 eV (under 1%). These energies have no measured values to be checked against. Faces of nearly the same energy can have very different barriers, and the search can miss a lower one. Between HfO₂, Hf₀.₅Zr₀.₅O₂ and ZrO₂ on one electrode, beyond the usual shift between those films, 30% of the barriers differed by over 0.25 eV (14% of their mean), and the worst by 2.5 eV, which can reverse the change on switching. So such a difference may come from the face that was found, and not from the film or electrode.", "numerical_checks": "The relaxation took 8 DFT points, and left a largest force of 0.027 eV/Å. A single point with spin, repeated with a tighter tolerance as it hadn't settled, ended with no moment over 0.05 µB. A finer k-mesh moves PBEsol's barriers by up to 0.018 eV (0.4% of its gap), and the voltage across the film from 0.000 to -0.003 V.", "the_film's_bulk": {"lattice": "held at the film's in the plane", "atoms_in_its_cell": 12, "that_cell's_r²SCAN+rVV10_edges_A": [5.221, 5.012, 5.038], "angles_deg": [90.0, 90.0, 90.0], "gaps_eV": {"r²SCAN+rVV10": 5.2, "PBEsol": 4.57, "LDA": 4.48, "RPBE": 4.8, "TASK": 6.04, "HSE06": 6.28}, "the_polar_phase's_r²SCAN+rVV10_polarisation_across_the_film_uC_per_cm2": 54.8, "its_PBEsol_optical_permittivity": 5.0}, "the_electrodes": {"crystal": "rock-salt TiN", "face": "Ti-ended TiN(111)", "r²SCAN+rVV10_bulk_a_b_c_A": [4.222, 4.222, 4.222], "principal_strains_to_fit_the_film_percent": [1.0, 0.7], "atomic_planes": 7, "atoms_in_its_first_plane": {"Ti": 10}}, "against_the_polar_film": {"about": "Both capacitors have the same atoms and the polar bulk's lattice in the plane, and each has its own lowest interfaces.", "this_film": "It stays tetragonal.", "the_polar_film": "It stays polar, with 101% of the bulk's polarisation across its middle.", "energy_over_the_polar_capacitor_meV_per_formula_unit": {"r²SCAN+rVV10": 48.0, "PBEsol": 40.0, "LDA": 31.0, "RPBE": 55.0, "the_methods_agree_in_sign": "yes", "PBEsol_on_a_finer_k-mesh": 39.0, "r²SCAN+rVV10_with_spin": 50.0}, "the_same_for_the_bulk_crystals_in_that_plane_meV_per_formula_unit": {"r²SCAN+rVV10": 90.0, "PBEsol": 83.0, "LDA": 81.0, "RPBE": 84.0}, "what_the_two_interfaces_and_the_field_add_to_that_difference_J_per_m2": {"r²SCAN+rVV10": -0.41, "PBEsol": -0.42, "LDA": -0.49, "RPBE": -0.29}}, "the_film": {"outcome": "It stays tetragonal.", "between_the_outermost_cation_planes_A": 17.46, "barriers_at_the_bottom_and_top_eV": {"HSE06's edges on r²SCAN+rVV10's line-up": {"for_electrons": [1.2, 1.2], "for_holes": [5.03, 5.04]}, "r²SCAN+rVV10": {"for_electrons": [0.82, 0.82], "for_holes": [4.33, 4.34]}, "PBEsol": {"for_electrons": [0.63, 0.63], "for_holes": [3.89, 3.89]}, "LDA": {"for_electrons": [0.6, 0.6], "for_holes": [3.83, 3.84]}, "RPBE": {"for_electrons": [0.78, 0.78], "for_holes": [3.98, 3.98]}, "TASK": {"for_electrons": [1.1, 1.1], "for_holes": [4.89, 4.89]}, "PBEsol_on_a_finer_k-mesh": {"for_electrons": [0.65, 0.65], "for_holes": [3.87, 3.88]}}, "upward_field_in_the_film_MV_per_cm": {"r²SCAN+rVV10": 0.0, "PBEsol": 0.0, "LDA": 0.0, "RPBE": 0.0, "TASK": 0.0}, "r²SCAN+rVV10_in_the_middle": {"upward_polarisation_of_its_structure_at_no_field_uC_per_cm2": 0.1, "upward_displacement_field_uC_per_cm2": 0.0, "strain_across_the_film_percent": 0.1}, "r²SCAN+rVV10_cation_planes_from_the_bottom": {"height_A": [0.0, 2.41, 4.95, 7.47, 9.99, 12.51, 15.05, 17.46], "cations'_offset_above_their_layer's_anions_A": [null, -0.01, 0.0, 0.0, 0.0, 0.0, 0.01, null], "that_offset_in_the_bulk_A": [0.0, 0.0, 0.0, 0.0, 0.0, 0.0, 0.0, 0.0], "states_at_the_Fermi_level_per_eV_and_cation": [0.27, 0.032, 0.0025, 0.00038, 0.00038, 0.0025, 0.032, 0.27], "cations'_mean_Bader_charge_e": [1.99, 2.65, 2.66, 2.66, 2.66, 2.66, 2.65, 1.99]}, "r²SCAN+rVV10_interfaces": {"bottom": {"outermost_cations_to_the_electrode's_first_plane_A": 2.64, "that_plane's_buckling_A": 0.25, "outermost_non-metals'_heights_beyond_those_cations_A": {"O": [1.31, 1.32, 1.34, 1.34, 1.48, 1.5]}, "contacts_from_the_film_to_the_electrode": [{"pair": "O–Ti", "per_nm2": 22.9, "shortest_and_mean_A": [2.09, 2.17]}, {"pair": "Hf–Ti", "per_nm2": 25.5, "shortest_and_mean_A": [2.81, 3.33]}], "Bader_charge_of_the_electrode's_nearer_half_e_per_nm2": 6.05, "outermost_non-metals'_mean_Bader_charges_e": {"O": -1.41}, "search": "PET-MAD relaxed 192 structures, and DFT tried 4. In J/m² over the chosen one they had 0.01, 0.00, 0.04, 0.10 in r²SCAN+rVV10, roughly, and -0.01, 0.00, 0.01, 0.08 on PET-MAD."}, "top": {"outermost_cations_to_the_electrode's_first_plane_A": 2.64, "that_plane's_buckling_A": 0.25, "outermost_non-metals'_heights_beyond_those_cations_A": {"O": [1.31, 1.32, 1.34, 1.34, 1.48, 1.5]}, "contacts_from_the_film_to_the_electrode": [{"pair": "O–Ti", "per_nm2": 22.9, "shortest_and_mean_A": [2.1, 2.17]}, {"pair": "Hf–Ti", "per_nm2": 25.5, "shortest_and_mean_A": [2.81, 3.33]}], "Bader_charge_of_the_electrode's_nearer_half_e_per_nm2": 6.05, "outermost_non-metals'_mean_Bader_charges_e": {"O": -1.41}, "search": "PET-MAD relaxed 192 structures, and DFT tried 4. In J/m² over the chosen one they had 0.01, 0.00, 0.05, 0.05 in r²SCAN+rVV10, roughly, and -0.01, 0.00, 0.02, 0.05 on PET-MAD."}}, "r²SCAN+rVV10_structure": {"formula": "O96Hf48Ti40N30", "cell_A": [[5.221, 0.0, 0.0], [0.0, 15.035, 0.0], [1.61, 0.92, 29.873]], "only_these_atoms_are_printed": "those from 0.7 Å inside the outermost cations' planes to 3.7 Å outside", "atoms_x_y_z_A": "Ti 3.12 12.58 -2.75; Ti 0.50 5.01 -2.73; Ti 0.43 14.02 -2.71; Ti 3.05 3.57 -2.70; Ti 0.43 11.11 -2.70; Ti 3.03 6.49 -2.68; Ti 3.10 0.57 -2.56; Ti 0.49 1.98 -2.55; Ti 0.47 8.08 -2.51; Ti 3.09 9.52 -2.50; O 1.37 12.59 -1.50; O 3.99 5.00 -1.48; O 3.99 11.28 -1.34; O 3.86 13.96 -1.34; O 1.38 6.31 -1.32; O 1.26 3.64 -1.31; Hf 2.46 7.70 -0.07; Hf 5.06 9.92 -0.06; Hf 5.12 0.05 0.01; Hf 2.50 2.49 0.02; Hf 2.70 12.51 0.04; Hf 0.12 5.07 0.06; Hf 2.40 14.95 17.41; Hf 5.04 7.51 17.42; Hf 0.02 2.49 17.44; Hf 2.61 4.93 17.46; Hf 0.06 12.32 17.53; Hf 2.67 10.10 17.53; O 1.26 1.34 18.77; O 1.14 13.70 18.78; O 3.88 6.05 18.80; O 3.75 8.73 18.80; O 3.75 15.01 18.94; O 1.15 7.42 18.97; Ti 4.65 10.50 19.96; Ti 2.04 11.93 19.97; Ti 2.03 3.00 20.01; Ti 4.64 4.41 20.02; Ti 4.70 13.52 20.14; Ti 2.09 8.90 20.16; Ti 4.69 1.41 20.16; Ti 2.08 5.99 20.17; Ti 2.02 15.00 20.19; Ti 4.62 7.43 20.21"}}, "run_times": ["r²SCAN+rVV10 relaxation of the film's bulk crystal in VASP, 2 runs (12 atoms): 265 to 678 s each on 32 vCPUs (AMD EPYC).", "r²SCAN+rVV10, PBEsol, LDA, RPBE, TASK band edges of the film's bulk crystal in VASP, 2 runs (12 atoms): 100 to 105 s each on 32 vCPUs (AMD EPYC).", "HSE06 band edges of the film's bulk crystal in VASP, 2 runs (12 atoms): 1,671 to 2,167 s each on 32 vCPUs (AMD EPYC).", "r²SCAN+rVV10 Berry phases and PBEsol optical permittivity of the film's bulk crystal in VASP (12 atoms): 1,045 s on 32 vCPUs (AMD EPYC).", "r²SCAN+rVV10 relaxation of an electrode's bulk crystal in VASP (8 atoms): 752 s on 16 vCPUs (AMD EPYC).", "search for an interface's structure with the learned potential PET-MAD, 4 runs (142 atoms): 451 to 988 s each on 32 vCPUs (AMD EPYC, Intel Xeon).", "first relaxation of a capacitor with the learned potential PET-MAD, 16 runs (178 to 214 atoms): 17 to 30 s each on 8 vCPUs (AMD EPYC).", "r²SCAN+rVV10 relaxation of a capacitor in VASP, with steps from PET-MAD, 17 runs (178 to 214 atoms): 2,510 to 13,438 s each on 32 vCPUs (AMD EPYC, Intel Xeon).", "r²SCAN+rVV10 single point of a capacitor in VASP, with Bader charges by critic2, 2 runs (214 atoms): 3,257 to 5,623 s each on 32 vCPUs (AMD EPYC).", "PBEsol, LDA, RPBE single points of a capacitor in VASP, 2 runs (214 atoms): 3,877 to 8,331 s each on 32 vCPUs (AMD EPYC, Intel Xeon).", "PBEsol single point of a capacitor in VASP, 2 runs (214 atoms): 2,554 to 2,608 s each on 32 vCPUs (AMD EPYC, Intel Xeon).", "r²SCAN+rVV10 single point of a capacitor with spin in VASP, 2 runs (214 atoms): 3,336 to 7,418 s each on 32 vCPUs (AMD EPYC).", "tighter r²SCAN+rVV10 single point of a capacitor with spin in VASP (214 atoms): 6,391 s on 32 vCPUs (Intel Xeon).", "TASK single point of a capacitor in VASP, 2 runs (214 atoms): 2,669 to 2,697 s each on 32 vCPUs (AMD EPYC).", "r²SCAN+rVV10 band edges and Berry phase of a crystal that repeats the film's middle in VASP, 2 runs (12 atoms): 75 to 79 s each on 32 vCPUs (AMD EPYC)."]}